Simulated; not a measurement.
{"series": "Wet etching by HO₂⁻, as an oxidant, with 3 further water molecules: Ge(OH)–GeH₃, with SiH₃ or GeH₃ on the centre", "what_changes": "the number of GeH₃ groups on the centre", "about": "These values are gathered from the members' own records, and the series may have further members that aren't given here. A pair of members is compared in the methods that have both. The methods disagree on it if two put it in opposite orders, each by more than any stated margin, and it's otherwise too close to tell if one is within that margin. Signs are counted likewise. A percentage is null where the mean size is within the margin. Agreement between methods doesn't show that they're right.", "quantities": [{"quantity": "the free-energy barrier at 25 °C, in kJ/mol, as the largest rise from the separate reactants, their complex or an intermediate", "methods_and_checks": ["Each cluster is a free molecule, whose name gives the bond that breaks after a dash, or as atoms 1 and 2 of its SMILES, and one step's rate isn't a film's etch rate. The functionals' values are def2-TZVPD single points by PySCF 2.15.1, in SMD water unless another continuum is named, on B3LYP-D4's structures, which a learned potential proposed, and with B3LYP-D4's vibrations. Any CCSD(T) is Psi4 1.11's DLPNO, with MP2's correction to the basis limit and ωB97M-V's solvation. The separate reactants are the cluster alone, and the etchant with its waters, each at 1 mol/L but for water, which is pure. Every method's barrier is along the path whose top is the lowest found by ωB97M-V, though it may start from a minimum beside that path, and every method's highest free energy is on that same path, which needn't be the lowest by the other methods. These calculations missed their check against measurements. ωB97M-V's barriers are 13 kJ/mol (17%) off on average for molecules in water, and order 49 of 53 clearly different pairs rightly, but its differences are about as far off as the measured ones are large. Against films' etch rates it's 27 kJ/mol (30%) off for Si, Ge and their compounds, and 44 (54%) too low for metals' oxides. It orders only 24 of 35 clear pairs of films rightly, and wrongly makes nitride faster than silica in dilute HF, and Ge slower than Si in H₂O₂.", "In our oxidations by peroxides, ωB97M-V is on average 14 kJ/mol (about 12% of the barrier) above CCSD(T) at 100 highest saddles whose O–O is over 1.7 Å, by up to 49, but on average level with it at 292 shorter ones. So a barrier with a long O–O is probably too high, and its choice between two mechanisms with unlike O–O lengths is unreliable.", "The products' complex is the lowest oxidised form that was found, which may lie further steps beyond the last saddle."], "members": [{"member": "Ge(SiH₃)₂(OH)–GeH₃", "note": "Oxidation in one step.", "ωB97M-V": 93.0, "PBE0-D3(BJ)": 81.5, "r²SCAN-D4": 48.2, "LC-ωPBE-D3(BJ)": 121.1, "ωB97M-V in C-PCM": 80.8}, {"member": "Ge(GeH₃)(SiH₃)(OH)–GeH₃", "note": "Oxidation in one step.", "ωB97M-V": 95.7, "PBE0-D3(BJ)": 83.8, "r²SCAN-D4": 50.6, "LC-ωPBE-D3(BJ)": 123.4, "ωB97M-V in C-PCM": 82.9}, {"member": "Ge(GeH₃)₂(OH)–GeH₃", "note": "Oxidation in one step.", "ωB97M-V": 93.6, "PBE0-D3(BJ)": 82.2, "r²SCAN-D4": 49.2, "LC-ωPBE-D3(BJ)": 121.4, "ωB97M-V in C-PCM": 78.9}], "agreement": {"margin": 4.0, "all methods": {"on_each_member's_sign": {"agree": 3, "disagree": 0}, "on_each_pair's_order": {"agree": 0, "disagree": 0, "too_close_to_tell": 3}}, "PBE0-D3(BJ) against ωB97M-V": {"on_each_member's_sign": {"agree": 3, "disagree": 0}, "on_each_pair's_order": {"agree": 0, "disagree": 0, "too_close_to_tell": 3}, "mean_difference": -11.6, "mean_absolute_difference_as_percent_of_the_mean_size": 12.3, "mean_absolute_difference_in_changes_between_members_as_percent_of_their_mean_size": null}, "r²SCAN-D4 against ωB97M-V": {"on_each_member's_sign": {"agree": 3, "disagree": 0}, "on_each_pair's_order": {"agree": 0, "disagree": 0, "too_close_to_tell": 3}, "mean_difference": -44.8, "mean_absolute_difference_as_percent_of_the_mean_size": 47.6, "mean_absolute_difference_in_changes_between_members_as_percent_of_their_mean_size": null}, "LC-ωPBE-D3(BJ) against ωB97M-V": {"on_each_member's_sign": {"agree": 3, "disagree": 0}, "on_each_pair's_order": {"agree": 0, "disagree": 0, "too_close_to_tell": 3}, "mean_difference": 27.9, "mean_absolute_difference_as_percent_of_the_mean_size": 29.6, "mean_absolute_difference_in_changes_between_members_as_percent_of_their_mean_size": null}, "ωB97M-V in C-PCM against ωB97M-V": {"on_each_member's_sign": {"agree": 3, "disagree": 0}, "on_each_pair's_order": {"agree": 0, "disagree": 0, "too_close_to_tell": 3}, "mean_difference": -13.2, "mean_absolute_difference_as_percent_of_the_mean_size": 14.1, "mean_absolute_difference_in_changes_between_members_as_percent_of_their_mean_size": null}}}, {"quantity": "the path's highest free energy above the separate reactants at 25 °C, in kJ/mol", "methods_and_checks": ["Each cluster is a free molecule, whose name gives the bond that breaks after a dash, or as atoms 1 and 2 of its SMILES, and one step's rate isn't a film's etch rate. The functionals' values are def2-TZVPD single points by PySCF 2.15.1, in SMD water unless another continuum is named, on B3LYP-D4's structures, which a learned potential proposed, and with B3LYP-D4's vibrations. Any CCSD(T) is Psi4 1.11's DLPNO, with MP2's correction to the basis limit and ωB97M-V's solvation. The separate reactants are the cluster alone, and the etchant with its waters, each at 1 mol/L but for water, which is pure. Every method's barrier is along the path whose top is the lowest found by ωB97M-V, though it may start from a minimum beside that path, and every method's highest free energy is on that same path, which needn't be the lowest by the other methods. These calculations missed their check against measurements. ωB97M-V's barriers are 13 kJ/mol (17%) off on average for molecules in water, and order 49 of 53 clearly different pairs rightly, but its differences are about as far off as the measured ones are large. Against films' etch rates it's 27 kJ/mol (30%) off for Si, Ge and their compounds, and 44 (54%) too low for metals' oxides. It orders only 24 of 35 clear pairs of films rightly, and wrongly makes nitride faster than silica in dilute HF, and Ge slower than Si in H₂O₂.", "In our oxidations by peroxides, ωB97M-V is on average 14 kJ/mol (about 12% of the barrier) above CCSD(T) at 100 highest saddles whose O–O is over 1.7 Å, by up to 49, but on average level with it at 292 shorter ones. So a barrier with a long O–O is probably too high, and its choice between two mechanisms with unlike O–O lengths is unreliable.", "The products' complex is the lowest oxidised form that was found, which may lie further steps beyond the last saddle."], "members": [{"member": "Ge(SiH₃)₂(OH)–GeH₃", "ωB97M-V": 93.0, "PBE0-D3(BJ)": 81.5, "r²SCAN-D4": 48.2, "LC-ωPBE-D3(BJ)": 121.1, "ωB97M-V in C-PCM": 80.8}, {"member": "Ge(GeH₃)(SiH₃)(OH)–GeH₃", "ωB97M-V": 95.7, "PBE0-D3(BJ)": 83.8, "r²SCAN-D4": 50.6, "LC-ωPBE-D3(BJ)": 123.4, "ωB97M-V in C-PCM": 82.9}, {"member": "Ge(GeH₃)₂(OH)–GeH₃", "ωB97M-V": 93.6, "PBE0-D3(BJ)": 82.2, "r²SCAN-D4": 49.2, "LC-ωPBE-D3(BJ)": 121.4, "ωB97M-V in C-PCM": 78.9}], "agreement": {"margin": 4.0, "all methods": {"on_each_member's_sign": {"agree": 3, "disagree": 0}, "on_each_pair's_order": {"agree": 0, "disagree": 0, "too_close_to_tell": 3}}, "PBE0-D3(BJ) against ωB97M-V": {"on_each_member's_sign": {"agree": 3, "disagree": 0}, "on_each_pair's_order": {"agree": 0, "disagree": 0, "too_close_to_tell": 3}, "mean_difference": -11.6, "mean_absolute_difference_as_percent_of_the_mean_size": 12.3, "mean_absolute_difference_in_changes_between_members_as_percent_of_their_mean_size": null}, "r²SCAN-D4 against ωB97M-V": {"on_each_member's_sign": {"agree": 3, "disagree": 0}, "on_each_pair's_order": {"agree": 0, "disagree": 0, "too_close_to_tell": 3}, "mean_difference": -44.8, "mean_absolute_difference_as_percent_of_the_mean_size": 47.6, "mean_absolute_difference_in_changes_between_members_as_percent_of_their_mean_size": null}, "LC-ωPBE-D3(BJ) against ωB97M-V": {"on_each_member's_sign": {"agree": 3, "disagree": 0}, "on_each_pair's_order": {"agree": 0, "disagree": 0, "too_close_to_tell": 3}, "mean_difference": 27.9, "mean_absolute_difference_as_percent_of_the_mean_size": 29.6, "mean_absolute_difference_in_changes_between_members_as_percent_of_their_mean_size": null}, "ωB97M-V in C-PCM against ωB97M-V": {"on_each_member's_sign": {"agree": 3, "disagree": 0}, "on_each_pair's_order": {"agree": 0, "disagree": 0, "too_close_to_tell": 3}, "mean_difference": -13.2, "mean_absolute_difference_as_percent_of_the_mean_size": 14.1, "mean_absolute_difference_in_changes_between_members_as_percent_of_their_mean_size": null}}}]}